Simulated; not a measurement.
{"formula": "YNbB3", "space_group": "P2_1/m", "property": "Bader charges", "method": {"name": "r²SCAN, with Bader's analysis of the density", "program": "our DFT code", "known_error": "In our tests on over 100 crystals, our DFT code's and VASP's mean charges of an element differed by 0.01 e in the median, and by about 0.3 e at most, in perchlorates, where our DFT code's match a calculation with all the electrons."}, "notes": ["Sites are numbered by element in the order of the structure's list, and are given only where an element's atoms differ by 0.05 e or more.", "A Bader charge is not an oxidation state: in a salt it's usually smaller, and in an alloy it also counts how the atoms share the space.", "Our own script averages the atoms' charges, and gives any maximum of the density on a bond between two like atoms of a non-metal or metalloid to those atoms.", "Electrons between the atoms, as in an electride, count as an atom's unless the density has a maximum there."], "structure": {"cell": {"a": 5.545, "b": 3.163, "c": 7.077, "beta": 100.41}, "sites": [["Y", "2e", 0.185, 0.25, 0.2156], ["Nb", "2e", 0.3052, 0.25, 0.722], ["B", "2e", 0.5686, 0.25, 0.0261], ["B", "2e", 0.5852, 0.25, 0.5066], ["B", "2e", 0.9186, 0.25, 0.5055]], "relaxed_in": "r²SCAN", "starting_structure": "a guess, made by putting other elements into another crystal's structure, and relaxing or resizing it with learned potentials"}, "values": {"mean_charges_e": {"Y": 1.5, "Nb": 1.14, "B": -0.88}, "charges_of_unlike_sites_e": {"B1": -1.07, "B2": -0.77, "B3": -0.79}, "mean_basin_volumes_Å3": {"Y": 15.0, "Nb": 14.4, "B": 10.5}}, "ground_state": {"method": "r²SCAN", "program": "our DFT code", "energy_above_hull_meV_per_atom": 7, "magnetic_order": "none"}, "run_times": {"this_property": ["Our DFT code, r²SCAN single point with Bader charges (10 atoms, 720 k-points): 15 s on 16 vCPUs (AMD EPYC)."]}}